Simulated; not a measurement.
{"what": "One Ar atom of 50 eV hits amorphous SiO₂ with 2.1 OSiMe₃ and 2.1 OH per nm², along the normal, as an ion from a plasma would", "aimed_at": "point 1 of an evenly scattered sequence", "series": "Other records change one of the energy, the projectile, the angle, the aim and the surface.", "method": "Born–Oppenheimer dynamics on r²SCAN forces from plane-wave PAW DFT in VASP, at a cutoff of 400 eV, with the PAW files O_GW_new, Si_GW, H_GW, C_GW_new and Ar_GW, the Γ point, Gaussian smearing of 0.08 eV and no dipole correction. Our script moved the atoms by velocity Verlet, with a varying time step. The slab was relaxed in r²SCAN, to forces of 0.09 eV/Å, and starts at rest, with no thermal or zero-point motion. The Ar arrives as a neutral atom with 50 eV far from the surface, and stands for an ion that has been neutralised on its way in. The atoms at the slab's back are on weak springs, with friction and a mass of at least 16 daltons, so that they take up the shock as a deep solid would. Atoms over 4.8 Å to the side of the first contact have a weaker friction, which takes up what would have spread sideways, unless the projectile has touched them or they're off their sites. Spin-polarised states are tried as atoms come loose. They're also tried every 70 steps while a bond is broken. From 275 fs on, up to 32 more trials come every four steps while a recoil of B, C, N, O, S, Se, Mo or W that has been torn from its bonds has no moment, or has come back with a high spin (when a lower one is tried), and up to 20 of them every ten steps while a bond is broken and there's no spin. A torn recoil counts as loose. If a trial's state is lower, and the atom or group that gains the moment is loose, that gets the difference back as motion, having been pulled back by too high a state. Otherwise the difference is lost. Whatever comes clear of the slab is taken out of the cell, and its energy is corrected for the rest of its way by calculating it and the slab apart. The run ends 60 fs after the last atom had 1 eV or was on its way out, or at a limit of time or steps. It goes on for up to 510 fs after the hardest collision while a halogen, or a projectile heavier than He, is driven in and most of the energy is potential, since it may then rebound. If a bond has changed, an atom other than H is over 2 Å from its place, or the slab has gained or lost an atom, it's then relaxed with its back held, which is a sudden quench.", "surface": "The slab was cut from a glass that the learned potential PET-MAD-S 1.6 quenched from the melt, and that r²SCAN+rVV10 relaxed to zero stress. Its lower part is held, and the cut bonds there are capped with H or OH. That potential chose which silanols to condense, and annealed the top, and r²SCAN+rVV10 then chose among several forms. SiMe₃ took the place of H in half of the silanols. This is one patch of 1.5 nm² of one glass, whose sites differ from each other and from other patches'. It has strained small rings, and hollows about 5 Å deep. The cell is Si₃₂C₉O₆₀H₃₆, over 145 Å², and 13.5 Å thick. Here only 19 atoms count as its back, and the rest are free.", "known_errors": "This is one trajectory, and no yield or mean. The first collision changes smoothly with the aim and the energy, but what leaves and what damage stays can change wholly with a shift of a few tenths of an Å, as a real surface's vibrations would bring. The surface is undamaged, where one under a plasma is soon disordered. The electrons stay in their ground state, so an ion's neutralisation energy and any heating of the electrons are left out. Along the part of its path that lies no more than 1 Å outside the slab, Lindhard and Scharff's formula puts the projectile's loss to them at 4.3 eV (9% of its energy), which is only a rough guide for so slow an atom, and ignores the slab's gap, which should lessen it. The usual cells' sizes and frictions were tested with the learned potential NEP89 and a ZBL repulsion, on 780 impacts of Ar at 25 to 75 eV on 13 surfaces, against cells of about 800 to 1,500 atoms, which for the amorphous ones were wider but no deeper. The projectile's fate was the same in 97%, and the energy that it kept differed by a mean 0.4% of the impact's. Where either cell lost an atom off its top, both lost as many in about 70%. The counts of broken bonds differed by 28% of their mean. This sort of impact hasn't been checked against measurements.", "doubts": ["Some of these results are doubtful; see the notes after them."], "depths": "Depths count down from the host's top, which is the highest atom of its own elements in the slab at rest, outside any loose molecule, and are negative above that. Bonds are judged by distance.", "first_atoms_near_the_line_of_flight_in_r²SCAN": [{"atom": "H", "depth_Å": -1.47, "off_the_line_by_Å": 1.65, "bonded_to": "1 C", "its_shortest_bond_Å": 1.1, "Bader_charge_e": -0.03}, {"atom": "O", "depth_Å": 1.25, "off_the_line_by_Å": 0.92, "bonded_to": "2 Si", "its_shortest_bond_Å": 1.62, "Bader_charge_e": -1.62}, {"atom": "H", "depth_Å": 1.61, "off_the_line_by_Å": 1.3, "bonded_to": "1 O", "its_shortest_bond_Å": 0.98, "Bader_charge_e": 0.7}, {"atom": "Si", "depth_Å": 2.56, "off_the_line_by_Å": 1.21, "bonded_to": "4 O", "its_shortest_bond_Å": 1.61, "Bader_charge_e": 3.22}], "outcome_in_r²SCAN": "The Ar goes right through the slab, and keeps 3.07 eV (6.1% of its energy). Nothing else leaves within 439 fs. The impact reaches the slab's back, so the slab wasn't relaxed.", "the_trajectory_in_r²SCAN": {"fs": 439, "steps": 400, "its_closest_approaches_Å": {"C": 2.57, "H": 1.79, "O": 1.58, "Si": 1.98}, "what_came_clear": [{"what": "Ar", "through": "the back", "clear_after_fs": 407, "kinetic_energy_far_away_eV": 3.07, "degrees_from_the_normal": 21, "turned_by_degrees": 21, "cost_of_the_rest_of_its_way_when_taken_out_eV": 0.01}], "greatest_kinetic_energy_of_one_of_the_slab's_atoms_eV": {"O": {"in_the_trajectory": 13.46, "from_a_head-on_collision_of_two_free_atoms": 40.84}, "Si": {"in_the_trajectory": 4.11, "from_a_head-on_collision_of_two_free_atoms": 48.48}, "H": {"in_the_trajectory": 1.03, "from_a_head-on_collision_of_two_free_atoms": 4.8}, "C": {"in_the_trajectory": 2.63, "from_a_head-on_collision_of_two_free_atoms": 35.55}}, "where_the_energy_is_at_the_end_eV": {"the_motion_of_all_that_left": 3.07, "the_motion_of_all_that_stayed": 13.53, "potential_energy": 15.92, "taken_up_by_friction": 19.17, "lost_by_the_total's_error": -1.69}, "some_steps": {"columns": ["fs", "the projectile's depth, Å", "its kinetic energy, eV", "its nearest atom, Å", "the slab's kinetic energy, eV", "the potential energy, eV"], "rows": [[0.8, -3.97, 50.01, "H 3.00", 0.0, -0.02], [5.0, -3.32, 49.96, "H 2.49", 0.0, 0.03], [9.2, -2.67, 49.68, "H 2.07", 0.01, 0.29], [13.4, -2.02, 48.94, "H 1.82", 0.05, 0.98], [17.6, -1.38, 48.05, "H 1.85", 0.29, 1.61], [21.9, -0.73, 46.81, "H 2.14", 0.6, 2.52], [26.2, -0.1, 41.31, "O 1.72", 1.36, 7.26], [29.8, 0.37, 32.89, "O 1.58", 5.37, 11.69], [73.1, 3.74, 12.48, "Si 2.19", 17.79, 19.73], [162.6, 6.74, 3.93, "O 2.70", 20.25, 22.48], [278.9, 10.26, 3.1, "O 3.21", 17.49, 19.3], [393.7, 14.0, 3.08, "H 3.35", 14.91, 16.78], [434.7, null, null, null, 14.08, 15.53]]}}, "the_hardest_collision": {"about": "The step with the greatest force on the projectile, before anything had left. Its potential energy counts from the slab at rest and the projectile far away, and is a single point in each method on r²SCAN's structures.", "fs": 29.8, "depth_Å": 0.37, "nearest_atom": "O", "distance_Å": 1.58, "r²SCAN_force_eV_per_Å": 30.7, "the_projectile's_kinetic_energy_eV": 32.89, "potential_energy_eV": {"r²SCAN": 11.69, "r²SCAN+rVV10": 11.52, "PBEsol": 11.07, "RPBE": 12.31}, "the_methods'_spread": "1.24 eV, which is 2% of the impact's energy"}, "starting_structure": {"about": "36 atoms at and beneath the first contact, relaxed in r²SCAN. All places are in Cartesian Å, with x and y from the aim, and z from the host's top. The line of flight crosses x = y = 0 at z = 4.13.", "cell": [[-0.184, 12.041, 0.0], [-12.048, 0.0, 0.0], [0.0, 0.0, 27.5]], "r²SCAN_gap_on_these_k-points_eV": 5.61, "atoms": ["H 2.47 -2.38 2.15", "H 2.47 1.60 1.92", "H -0.97 1.34 1.47", "H 3.10 -0.91 1.39", "H -2.55 2.13 1.35", "C 2.53 -1.82 1.20", "H -2.54 -1.37 1.10", "H 1.51 -1.52 0.93", "H -4.07 -0.50 0.86", "C 2.32 1.84 0.86", "H 1.65 2.71 0.80", "C -1.69 1.77 0.76", "H 1.79 1.00 0.39", "C -3.18 -0.88 0.35", "H -1.24 2.64 0.28", "Si 3.93 2.18 0.00", "Si 3.29 -2.89 -0.12", "H -3.50 -1.64 -0.37", "Si -2.29 0.53 -0.48", "H 1.27 -4.26 -0.55", "H 4.63 -0.11 -0.58", "O -0.91 -0.09 -1.25", "O 3.22 -2.06 -1.57", "H 0.00 1.30 -1.61", "O 3.63 2.48 -1.61", "C -3.34 1.35 -1.77", "O -0.80 4.18 -1.83", "O 0.66 1.96 -1.89", "H -2.76 2.08 -2.35", "H -3.79 0.64 -2.47", "O 0.76 -1.80 -2.51", "Si -0.66 -1.01 -2.56", "O -1.79 -2.16 -2.57", "Si 0.33 3.34 -2.63", "Si 2.31 -2.15 -2.90", "O -0.88 -0.07 -3.89"]}, "notes_on_the_results": {"doubts": ["The total energy rose by up to 1.69 eV (3% of the impact's energy).", "The run reached its limit of steps at 439 fs, so more might yet have happened."]}, "run_times": ["r²SCAN relaxation in VASP (137 atoms): 3,667 s on 32 vCPUs (AMD EPYC).", "single points of a free atom or molecule in VASP, in several spin states (r²SCAN) (1 atoms): 32 s on 16 vCPUs (AMD EPYC).", "a leg of a r²SCAN trajectory in VASP, 4 runs (138 atoms): 7,141 to 7,384 s each on 32 vCPUs (AMD EPYC, Intel Xeon).", "single points in VASP (r²SCAN, r²SCAN+rVV10, PBEsol, RPBE), 2 runs (137 to 138 atoms): 453 to 456 s each on 32 vCPUs (AMD EPYC).", "single points of a free atom or molecule in VASP, in several spin states (r²SCAN, r²SCAN+rVV10, PBEsol, RPBE) (1 atoms): 54 s on 16 vCPUs (AMD EPYC).", "r²SCAN single point in VASP, with Bader's charges by critic2 (137 atoms): 208 s on 32 vCPUs (Intel Xeon)."]}